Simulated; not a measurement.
{"formula": "BiO2", "space_group": "Pnna", "property": "elastic stiffness", "method": {"name": "r²SCAN, from the stresses under strains of about 1% with the atoms relaxed, at 0 K", "program": "dft", "known_error": "In our tests of r²SCAN on semiconductors and insulators without moments, the bulk modulus was typically 6% from the measured one (167 crystals), and the shear modulus 4%, mostly too high (57)."}, "notes": ["The constants are the independent ones, in Voigt's notation, with x along a and y in the plane of a and b.", "The first three moduli are a polycrystal's, as Hill's means of Reuss's and Voigt's bounds, and they give the sound speeds and the Debye temperature. The hydrostatic bulk modulus is a single crystal's, in the limit of zero pressure. The minimum conductivity is Cahill's estimate of what vibrations alone would carry in the same solid fully disordered, at high temperature, and isn't the crystal's.", "An elastically stable crystal can still have unstable vibrations.", "The values leave out spin–orbit coupling.", "The remaining notes are on the crystal's structure and ground state.", "The gap in r²SCAN is typically 20 to 30% too narrow, by our tests."], "caution": "Some of these results are doubtful; see the notes after them.", "structure": {"cell": {"a": 5.805, "b": 12.079, "c": 5.096}, "sites": [["Bi", "4c", 0.25, 0, 0.2237], ["Bi", "4d", 0.6313, 0.25, 0.25], ["O", "8e", 0.0761, 0.0951, 0.9255], ["O", "8e", 0.1283, 0.6792, 0.0047]], "relaxed_in": "r²SCAN", "starting_structure": "a guess, made by putting other elements into another crystal's structure, and relaxing or resizing it with learned potentials"}, "values": {"bulk_modulus_GPa": 87.9, "shear_modulus_GPa": 34.0, "young_modulus_GPa": 90.4, "poisson_ratio": 0.33, "elastically_stable": true, "elastic_constants_GPa": {"C11": 166, "C12": 27.6, "C13": 75.6, "C22": 153, "C23": 65.3, "C33": 138, "C44": 34.2, "C55": 62.9, "C66": 11.1}, "density_g_per_cm3": 8.96, "hydrostatic_bulk_modulus_GPa": 87.5, "bulk_modulus_bounds_GPa": [87.5, 88.3], "shear_modulus_bounds_GPa": [27.2, 40.9], "universal_anisotropy_index": 2.5, "bulk_over_shear_modulus": 2.58, "young_moduli_along_x_y_z_GPa": [124, 122, 85.2], "linear_compressibilities_along_x_y_z_per_TPa": [3.94, 4.59, 2.91], "longitudinal_sound_speed_km_per_s": 3.86, "transverse_sound_speed_km_per_s": 1.95, "mean_sound_speed_km_per_s": 2.19, "debye_temperature_K": 264, "minimum_lattice_thermal_conductivity_W_per_m_K": 0.71}, "ground_state": {"method": "r²SCAN", "program": "dft", "energy_above_hull_meV_per_atom": 1, "magnetic_order": "none"}, "notes_on_the_results": {"notes": ["The crystal is so anisotropic that its polycrystal's shear modulus, and what follows from that, is only a rough guide."]}, "run_times": {"this_property": ["r²SCAN relaxation in a fixed cell for the elastic constants, 7 runs (24 atoms, 60 k-points): from 19 s (3 steps) to 42 s (6 steps) on 16 vCPUs (Intel Xeon), summing to 3.9 min."]}}